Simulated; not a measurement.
{"what": "One F atom of 25 eV hits a free sheet of graphene, along the normal, as an ion from a plasma would", "aimed_at": "a point 0.1 Å from the highest C atom", "series": "Other records change one of the energy, the projectile, the angle, the aim and the surface.", "method": "Born–Oppenheimer dynamics on r²SCAN forces from plane-wave PAW DFT in VASP, at a cutoff of 400 eV, with the PAW files C_GW_new and F_GW_new, the Γ point, Gaussian smearing of 0.2 eV and no dipole correction. Our script moved the atoms by velocity Verlet, with a varying time step. The slab was relaxed in r²SCAN, to forces of 0.03 eV/Å, and starts at rest, with no thermal or zero-point motion. The F arrives as a neutral atom with 25 eV far from the surface, and stands for an ion that has been neutralised on its way in. It starts spin-polarised, and the total spin is free to change. Atoms over 7.9 Å to the side of the first contact have a weak friction, which takes up what would have spread sideways, unless the projectile has touched them or they're off their sites. Spin-polarised states are tried as atoms come loose. They're also tried every 70 steps while a bond is broken. From 20 fs on, up to 32 more trials come every four steps while a recoil of B, C, N, O, S, Se, Mo or W that has been torn from its bonds has no moment, or has come back with a high spin (when a lower one is tried), and up to 20 of them every ten steps while a bond is broken and there's no spin. A torn recoil counts as loose. If a trial's state is lower, and the atom or group that gains the moment is loose, that gets the difference back as motion, having been pulled back by too high a state. Otherwise the difference is lost. Whatever comes clear of the slab is taken out of the cell, and its energy is corrected for the rest of its way by calculating it and the slab apart. The run ends 60 fs after the last atom had 1 eV or was on its way out, or at a limit of time or steps. It goes on for up to 510 fs after the hardest collision while a halogen, or a projectile heavier than He, is driven in and most of the energy is potential, since it may then rebound. If a bond has changed, or the slab has gained or lost an atom, it's then relaxed with its back held, which is a sudden quench. In the energy's account and the table of steps, what can't get away counts as it was when taken out. Any fall to another spin state that VASP made by itself, between trials, counts in the total's error.", "surface": "The sheet has the bulk crystal's lattice, and hangs free. The cell is C₁₅₀, over 391 Å², and 0.0 Å thick.", "known_errors": "This is one trajectory, and no yield or mean. The first collision changes smoothly with the aim and the energy, but what leaves and what damage stays can change wholly with a shift of a few tenths of an Å, as a real surface's vibrations would bring. The surface is undamaged, where one under a plasma is soon disordered. The electrons stay in their ground state, so an ion's neutralisation energy and any heating of the electrons are left out. Along the part of its path that lies no more than 1 Å outside the slab, Lindhard and Scharff's formula puts the projectile's loss to them at 0.1 eV (under 1% of its energy), which is only a rough guide for so slow an atom. The usual cells' sizes and frictions were tested with the learned potential NEP89 and a ZBL repulsion, on 780 impacts of Ar at 25 to 75 eV on 13 surfaces, against cells of about 800 to 1,500 atoms, which for the amorphous ones were wider but no deeper. The projectile's fate was the same in 97%, and the energy that it kept differed by a mean 0.4% of the impact's. Where either cell lost an atom off its top, both lost as many in about 70%. The counts of broken bonds differed by 28% of their mean. The sheet has no substrate, which would stiffen it, and could catch or send back what passes through. This sort of impact hasn't been checked against measurements.", "doubts": ["Some of these results are doubtful; see the notes after them."], "depths": "Depths count down from the host's top, which is the highest atom of its own elements in the slab at rest, outside any loose molecule, and are negative above that. Bonds are judged by distance.", "first_atoms_near_the_line_of_flight_in_r²SCAN": [{"atom": "C", "depth_Å": 0.0, "off_the_line_by_Å": 0.1, "bonded_to": "3 C", "its_shortest_bond_Å": 1.42}, {"atom": "C", "depth_Å": 0.0, "off_the_line_by_Å": 1.36, "bonded_to": "3 C", "its_shortest_bond_Å": 1.42}, {"atom": "C", "depth_Å": 0.0, "off_the_line_by_Å": 1.39, "bonded_to": "3 C", "its_shortest_bond_Å": 1.42}, {"atom": "C", "depth_Å": 0.0, "off_the_line_by_Å": 1.52, "bonded_to": "3 C", "its_shortest_bond_Å": 1.42}], "outcome_in_r²SCAN": "The F is reflected, but lacks 0.81 eV along the normal to get away, and so would fall back, which wasn't followed. Nothing else leaves within 179 fs. No bond is left broken or new.", "the_trajectory_in_r²SCAN": {"fs": 179, "steps": 142, "the_projectile's_greatest_depth_Å": -0.82, "its_closest_approaches_Å": {"C": 0.94}, "falls_to_a_lower_electronic_state": ["0.18 eV at 23 fs", "0.01 eV at 34 fs, of which 0.01 went back into motion", "0.11 eV at 38 fs, of which 0.10 went back into motion"], "what_came_clear": [{"what": "F", "through": "the top", "clear_after_fs": 67, "lacks_along_the_normal_to_get_away_eV": 0.81, "kinetic_energy_sideways_eV": 0.07, "cost_of_the_rest_of_its_way_when_taken_out_eV": 1.12}], "greatest_kinetic_energy_of_one_of_the_slab's_atoms_eV": {"C": {"in_the_trajectory": 16.13, "from_a_head-on_collision_of_two_free_atoms": 23.73}}, "where_the_energy_is_at_the_end_eV": {"the_motion_of_all_that_left": 0.38, "the_motion_of_all_that_stayed": 9.44, "potential_energy": 12.79, "taken_up_by_friction": 2.2, "lost_in_changes_of_electronic_state": 0.16, "lost_by_the_total's_error": 0.03}, "some_steps": {"columns": ["fs", "the projectile's depth, Å", "its kinetic energy, eV", "its nearest atom, Å", "the slab's kinetic energy, eV", "the potential energy, eV"], "rows": [[0.6, -2.96, 26.3, "C 2.96", 0.0, -1.3], [4.4, -2.33, 26.52, "C 2.33", 0.0, -1.57], [8.2, -1.7, 26.15, "C 1.69", 0.04, -1.25], [12.7, -1.02, 14.51, "C 1.00", 1.07, 9.37], [13.9, -0.9, 5.71, "C 0.94", 5.2, 14.19], [34.8, -1.2, 0.61, "C 2.47", 8.63, 15.52], [63.1, -1.78, 0.4, "C 3.15", 7.8, 16.54], [103.6, null, null, null, 12.17, 11.7], [144.6, null, null, null, 14.2, 9.07]]}}, "the_hardest_collision": {"about": "The step with the greatest force on the projectile, before anything had left. Its potential energy counts from the slab at rest and the projectile far away, and is a single point in each method on r²SCAN's structures. ", "fs": 13.9, "depth_Å": -0.9, "nearest_atom": "C", "distance_Å": 0.94, "r²SCAN_force_eV_per_Å": 83.7, "the_projectile's_kinetic_energy_eV": 5.71, "potential_energy_eV": {"r²SCAN": 14.19, "r²SCAN+rVV10": 14.11, "PBEsol": 13.41, "RPBE": 14.76}, "the_methods'_spread": "1.35 eV, which is 5% of the impact's energy"}, "starting_structure": {"about": "36 atoms at and beneath the first contact, relaxed in r²SCAN. All places are in Cartesian Å, with x and y from the aim, and z from the host's top. The line of flight crosses x = y = 0 at z = 0.00.", "cell": [[-18.41, -10.629, 0.0], [0.0, -21.258, 0.0], [0.0, 0.0, 14.0]], "atoms": ["C -0.09 -0.03 0.00", "C 1.13 -0.74 0.00", "C -0.09 1.38 0.00", "C -1.32 -0.74 0.00", "C 2.36 -0.03 0.00", "C 1.13 2.09 0.00", "C 1.13 -2.16 0.00", "C -1.32 2.09 0.00", "C -1.32 -2.16 0.00", "C -2.55 -0.03 0.00", "C 2.36 1.38 0.00", "C -0.09 -2.87 0.00", "C -2.55 1.38 0.00", "C 3.59 -0.74 0.00", "C 1.13 3.51 0.00", "C 2.36 -2.87 0.00", "C -1.32 3.51 0.00", "C -2.55 -2.87 0.00", "C -3.78 -0.74 0.00", "C 3.59 2.09 0.00", "C 3.59 -2.16 0.00", "C -0.09 4.22 0.00", "C -0.09 -4.29 0.00", "C -3.78 2.09 0.00", "C -3.78 -2.16 0.00", "C 4.82 -0.03 0.00", "C 2.36 4.22 0.00", "C 2.36 -4.29 0.00", "C -2.55 4.22 0.00", "C -2.55 -4.29 0.00", "C -5.00 -0.03 0.00", "C 4.82 1.38 0.00", "C 3.59 3.51 0.00", "C 1.13 -4.99 0.00", "C -3.78 3.51 0.00", "C -1.32 -4.99 0.00"]}, "notes_on_the_results": {"doubts": ["The F that was too slow to get away was taken out all the same, so the slab afterwards lacks it."]}, "run_times": ["r²SCAN relaxation in VASP (150 atoms): 742 s on 32 vCPUs (AMD EPYC).", "single points of a free atom or molecule in VASP, in several spin states (r²SCAN) (1 atoms): 80 s on 16 vCPUs (AMD EPYC).", "a leg of a r²SCAN trajectory in VASP, 8 runs (151 atoms): 1,954 to 9,674 s each on 32 vCPUs (AMD EPYC, Intel Xeon).", "single points in VASP (r²SCAN, r²SCAN+rVV10, PBEsol, RPBE), 2 runs (150 to 151 atoms): 420 to 455 s each on 32 vCPUs (AMD EPYC, Intel Xeon).", "single points of a free atom or molecule in VASP, in several spin states (r²SCAN, r²SCAN+rVV10, PBEsol, RPBE) (1 atoms): 267 s on 16 vCPUs (AMD EPYC).", "r²SCAN single point in VASP, with Bader's charges by critic2 (150 atoms): 205 s on 32 vCPUs (AMD EPYC)."]}